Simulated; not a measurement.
{"series": "Local modes of Zr_Hf–O_i(0) across hosts", "what_changes": "the host", "about": "These values are gathered from the members' own records, and the series may have further members that aren't given here. A pair of members is compared in the methods that have both. The methods disagree on it if two put it in opposite orders, each by more than any stated margin, and it's otherwise too close to tell if one is within that margin. Signs are counted likewise. A percentage is null where the mean size is within the margin. Agreement between methods doesn't show that they're right.", "quantities": [{"quantity": "the harmonic wavenumber of the highest local vibrational mode of the defect's light atoms and their neighbours, in cm⁻¹", "methods_and_checks": ["Plane-wave PAW DFT in VASP, by finite displacements, in cells of 64 to 224 sites. Each method relaxes the defect itself, on one fixed lattice. A mode counts as local only outside the host's phonon bands, so a defect with none may still vibrate faster than one whose mode lies in a gap between them. Another method's value is for the mode that is highest in r²SCAN, though it may not be that method's own highest. It's r²SCAN's value times their ratio, which may be from a smaller cell or fewer k-points. A small v is a vacancy. For modes of heavier atoms, r²SCAN passed a check against 45 measured lines in semiconductors, with none in an oxide. It found no mode for one. Its harmonic values of the rest were 2.0% off on average and 9% at worst, and its changes between defects in one host were 8% off, with the right sign in 269 of the 270 that were over 3%. HSE06 was about 2% off, and PBEsol and RPBE 3 to 4% too low."], "members": [{"member": "monoclinic HfO₂", "note": "In r²SCAN it lies 13% above the host's phonon bands. The light atom with the largest share is O (49%), which is nearest to O at 1.48 Å and Zr at 2.19 Å.", "r²SCAN": 924.0, "HSE06": 1007.0, "PBEsol": 916.0}, {"member": "polar orthorhombic HfO₂", "note": "In r²SCAN it lies 21% above the host's phonon bands. The light atom with the largest share is O (54%), which is nearest to O at 1.45 Å and Hf at 2.08 Å.", "r²SCAN": 951.0, "HSE06": 1054.0, "PBEsol": 921.0, "RPBE": 911.0}], "agreement": {"margin": 10.0, "all methods": {"on_each_member's_sign": {"agree": 2, "disagree": 0}, "on_each_pair's_order": {"agree": 0, "disagree": 0, "too_close_to_tell": 1}}, "HSE06 against r²SCAN": {"on_each_member's_sign": {"agree": 2, "disagree": 0}, "on_each_pair's_order": {"agree": 1, "disagree": 0}, "mean_difference": 93.0, "mean_absolute_difference_as_percent_of_the_mean_size": 9.9, "mean_absolute_difference_in_changes_between_members_as_percent_of_their_mean_size": 74.1}, "PBEsol against r²SCAN": {"on_each_member's_sign": {"agree": 2, "disagree": 0}, "on_each_pair's_order": {"agree": 0, "disagree": 0, "too_close_to_tell": 1}, "mean_difference": -19.0, "mean_absolute_difference_as_percent_of_the_mean_size": 2.0, "mean_absolute_difference_in_changes_between_members_as_percent_of_their_mean_size": 81.5}}}]}